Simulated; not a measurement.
{"property": "ideal tensile strength", "host": "Bi2O2Se", "host_structure": "anti-ThCr2Si2-type", "load": "tension along [0 0 1]", "series": ["Ideal strengths of anti-ThCr2Si2-type Bi2O2Se", "The ideal strength of anti-ThCr2Si2-type crystals in tension along [0 0 1]"], "definition": "The crystal is stretched along [0 0 1], which is z, with its atoms and the other five stresses relaxed. The x axis is along [1 0 0]. The ideal strength is the first peak of the true stress against the engineering strain, along a path that keeps the cell's periodicity and the symmetry that the load leaves. It is an upper bound for a crystal with no defects, and real ones usually fail far below it.", "method": "r²SCAN, PBEsol and RPBE each relaxed the crystal and followed its own path, in VASP 6.6.1 (a patched build), in a cell of 5 atoms with 256 k-points and Gaussian smearing of 0.07 eV. All values are from plane waves to 600 eV and the PAW datasets Bi_d_GW, O_GW_new and Se_GW. Stresses were corrected for the basis's Pulay stress. An optimiser of ours relaxed whatever the load's symmetry leaves free, until what was left should change the stress by about 1% or 0.02 GPa, though a point, even the peak, can be some 6% high where the crystal is about to give way. The highest point was then nudged, within that symmetry, and relaxed again more tightly. A fall of under 2% or 0.03 GPa isn't counted as a peak. The peak is the highest calculated point, so its strain can be off by half a step, and its stress can be about 2% low. HSE06 is a single point at r²SCAN's peak, on 32 k-points. Its stress is the slope of its energy along that path, with r²SCAN's change to the finer mesh added, so it only estimates its own peak. The runs had no spin, and at the highest stress a start from parallel moments found no lower state. r²SCAN's path was tested near its highest stress, and further back if it was unstable there. The test took the phonons by finite displacements (Phonopy), at the 4 wavevectors of a supercell of 20 atoms with 18 k-points, and long waves in every direction from the elastic constants under that stress. It misses instabilities at other wavevectors, and any that has healed by that strain. Wavevectors are in the conventional cell's reciprocal vectors. A long wave's stiffness isn't given where a phonon at Γ is imaginary. Gaps are those on the k-mesh. There is no spin–orbit coupling, zero-point motion or temperature.", "known_errors": "On the cases calculated so far, the main method missed its check against published measurements, most of them taken from abstracts or at second hand: the limit in tension should be at least the strength of the best whiskers, nanowires and sheets, and was 2.4 times that at the median of 31 axes. But it was over 10% below in 5, mostly fcc metals along [1 1 0], whose measurements are themselves doubtful. Over all, the order was right in 84% of the pairs whose measurements differ by over 30%. In a sample of cases, a finer k-mesh with less smearing moved most peaks by under 1%, but several metals' by up to 7%. Where a curve pauses, the mesh can also decide whether that pause counts as the first peak, and so change the value severalfold. Single points in a second code, our DFT code, on the same structures gave most peak stresses within 2%, and all over 1 GPa within 6%. Where PBEsol's peak was estimated in the same way as HSE06's, as a test, it missed that functional's own by 1% at the median, but by over 10% in a few cases.", "peak_stress_GPa": {"r2SCAN": 16.8, "PBEsol": 16.0, "RPBE": 13.3, "HSE06": 17.6}, "agreement": "The methods span 4.3 GPa, or 27% of their mean size.", "strain_at_the_peak_percent": {"r2SCAN": 27.5, "PBEsol": 27.5, "RPBE": 27.5}, "how_the_path_ends": {"r2SCAN, PBEsol and RPBE": "The stress passes through a smooth peak."}, "earlier_instability": "In r²SCAN the path becomes unstable at about 2.5% strain and 2.67 GPa, which is 16% of its highest stress, by a soft phonon at Γ. Beyond that the crystal would leave this path. It may fail there, or turn into a less symmetric form that carries more, which wasn't followed.", "peak_stress_over_modulus_under_this_load_r2SCAN": 0.151, "unstrained_crystal": {"space_group": "I4/mmm (139)", "conventional_cell_to_which_the_indices_refer": {"r2SCAN": {"a_ang": 3.895, "c_ang": 12.293}, "PBEsol": {"a_ang": 3.875, "c_ang": 12.157}, "RPBE": {"a_ang": 3.961, "c_ang": 12.577}}, "modulus_under_this_load_from_the_elastic_constants_r2SCAN_GPa": 111, "the_same_from_a_parabola_through_the_path's_first_three_points_r2SCAN_GPa": 111, "structure_r2SCAN": {"cell_ang": [[-1.947, 1.947, 6.146], [1.947, -1.947, 6.146], [1.947, 1.947, -6.146]], "atoms_ang": ["Bi 0.000 0.000 4.333", "Bi 0.000 0.000 7.960", "O 0.000 1.947 3.073", "O 1.947 0.000 3.073", "Se 0.000 0.000 0.000"]}}, "path_r2SCAN": {"columns": ["strain_percent", "stress_GPa", "energy_meV_per_atom", "volume_change_percent", "strain_along_x_percent", "strain_along_y_percent", "the_Bi–Se_bond_that_stretches_most_ang", "gap_eV"], "rows": ["0.0 | 0.0 | 0.0 | 0.0 | 0.0 | 0.0 | 3.297 | 0.83", "1.0 | 1.09 | 0.6 | 0.6 | -0.2 | -0.2 | 3.306 | 0.85", "2.5 | 2.66 | 3.9 | 1.6 | -0.4 | -0.4 | 3.32 | 0.88", "5.0 | 5.11 | 15.1 | 3.3 | -0.8 | -0.8 | 3.345 | 0.74", "7.5 | 7.5 | 33.2 | 5.0 | -1.2 | -1.2 | 3.372 | 0.5", "10.0 | 9.57 | 57.5 | 6.8 | -1.5 | -1.5 | 3.404 | 0.26", "12.5 | 11.5 | 87.3 | 8.6 | -1.8 | -1.8 | 3.436 | 0.0", "15.0 | 13.2 | 121.9 | 10.4 | -2.0 | -2.0 | 3.47 | 0.0", "17.5 | 14.9 | 161.1 | 12.4 | -2.2 | -2.2 | 3.508 | 0.0", "20.0 | 16.2 | 204.4 | 14.5 | -2.3 | -2.3 | 3.548 | 0.0", "22.5 | 16.6 | 250.0 | 16.2 | -2.6 | -2.6 | 3.588 | 0.0", "25.0 | 16.5 | 295.7 | 17.8 | -2.9 | -2.9 | 3.629 | 0.0", "27.5 | 16.8 | 341.3 | 19.7 | -3.1 | -3.1 | 3.673 | 0.0", "30.0 | 16.6 | 386.9 | 21.6 | -3.3 | -3.3 | 3.72 | 0.0", "32.5 | 16.0 | 431.1 | 23.4 | -3.5 | -3.5 | 3.769 | 0.0"]}, "tests_of_stability_r2SCAN": {"columns": ["strain_percent", "lowest_phonon", "stiffness_of_the_softest_long_wave_GPa"], "rows": ["2.5 | 0.09 THz at Γ | 5.9", "5.0 | 1.36i THz at Γ | –", "7.5 | 1.94i THz at Γ | –", "12.5 | 2.65i THz at Γ | –", "20.0 | 3.38i THz at Γ | –"]}, "path_PBEsol_strain_percent_and_stress_GPa": "0.0 0.0; 1.0 1.05; 2.5 2.57; 5.0 4.91; 7.5 7.1; 10.0 9.01; 12.5 10.9; 15.0 12.6; 17.5 14.2; 20.0 15.1; 22.5 15.4; 25.0 15.7; 27.5 16.0; 30.0 15.9; 32.5 15.5", "path_RPBE_strain_percent_and_stress_GPa": "0.0 0.01; 1.0 0.93; 2.5 2.28; 5.0 4.4; 7.5 6.35; 10.0 8.03; 12.5 9.66; 15.0 11.1; 17.5 12.4; 20.0 12.9; 22.5 13.0; 25.0 13.2; 27.5 13.3; 30.0 13.0", "at_the_highest_stress_r2SCAN": {"space_group": "I4/mmm (139)", "stresses_xx_yy_zz_yz_xz_xy_GPa_tension_positive": [-0.01, -0.01, 16.8, 0.0, 0.0, 0.0], "bonds_in_the_cell_with_their_lengths_unstrained_and_here_ang": ["8 Bi–Se: 3.30 to 3.67", "8 Bi–O: 2.32 to 2.35", "4 O–O: 2.75 to 2.67", "2 Se–Se: 3.89 to 3.77"], "structure": {"cell_ang": [[-1.887, 1.887, 7.837], [1.887, -1.887, 7.837], [1.887, 1.887, -7.837]], "atoms_ang": ["Bi 0.000 0.000 5.312", "Bi 0.000 0.000 10.361", "O 0.000 1.887 3.918", "O 1.887 0.000 3.918", "Se 0.000 0.000 0.000"]}}, "gaps_there_on_HSE06's_mesh_eV": {"HSE06": 0.0, "r2SCAN": 0.0}, "run_times": ["r²SCAN relaxation of the crystal, in VASP (5 atoms): 398 s on 16 vCPUs (AMD EPYC).", "r²SCAN relaxations along the path, in VASP (5 atoms): 959 s on 16 vCPUs (AMD EPYC).", "r²SCAN single point at the peak, and a trial of moments, in VASP (5 atoms): 321 s on 16 vCPUs (AMD EPYC).", "HSE06 single point at the peak, in VASP (5 atoms): 670 s on 32 vCPUs (Intel Xeon).", "r²SCAN single point at the peak, in VASP (5 atoms): 42 s on 16 vCPUs (AMD EPYC).", "r²SCAN phonons and stiffness of the unstrained crystal, in VASP (20 atoms): 1,298 s on 32 vCPUs (AMD EPYC).", "r²SCAN phonons and stiffness of the strained crystal, in VASP, 5 runs (20 atoms): 578 to 963 s each on 32 vCPUs (AMD EPYC, Intel Xeon).", "PBEsol relaxation of the crystal, in VASP (5 atoms): 59 s on 16 vCPUs (Intel Xeon).", "PBEsol relaxations along the path, in VASP (5 atoms): 383 s on 16 vCPUs (AMD EPYC).", "RPBE relaxation of the crystal, in VASP (5 atoms): 72 s on 16 vCPUs (Intel Xeon).", "RPBE relaxations along the path, in VASP (5 atoms): 592 s on 16 vCPUs (AMD EPYC)."]}